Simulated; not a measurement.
{"formula": "BaCaZnAs2", "space_group": "Cmc2_1", "property": "infrared spectrum", "method": {"name": "r²SCAN+rVV10, from the harmonic vibrations at Γ and the Born charges, with the response to a field in r²SCAN", "program": "dft", "known_error": "In our tests of r²SCAN on 200 measured infrared and Raman lines of 41 crystals, half of the frequencies were within 1.6% and nine in ten within 7%, soft ones worst, but no intensity was compared with a measurement."}, "notes": ["By symmetry, the optical modes are 5A2, seen in Raman spectra alone; and 9A1 + 4B1 + 9B2, seen in both Raman and infrared spectra.", "Only a few kinds of bond are examined in naming a mode's motion, so it may also stretch others.", "The lines are at their harmonic, transverse frequencies. Stability away from Γ wasn't calculated. Intensities are areas, averaged over directions and for a mole of the formula as it's written. A relative one has the largest as 100, and is null where symmetry forbids the line. Brackets give the direction of the field that is absorbed. Only the main shares of the kinetic energy are given."], "caution": "The crystal's structure or ground state is in some doubt; see the notes after the results.", "structure": {"cell": {"a": 4.327, "b": 17.239, "c": 7.05}, "sites": [["Ba", "4a", 0, 0.2016, 0], ["Ca", "4a", 0, 0.023, 0.2969], ["Zn", "4a", 0, 0.4111, 0.1373], ["As", "4a", 0, 0.1578, 0.5457], ["As", "4a", 0, 0.4442, 0.5086]], "relaxed_in": "r²SCAN+rVV10", "starting_structure": "a guess, made by putting other elements into another crystal's structure, and relaxing or resizing it with learned potentials"}, "values": {"infrared_active_lines": 22, "strongest_line_cm-1": 183, "its_intensity_km_per_mol": 381, "total_intensity_km_per_mol": 1413, "highest_polar_longitudinal_frequency_cm-1": 255, "lines": [{"frequency_cm-1": 65, "symmetry": "A1 (∥ c)", "relative_intensity": 4, "raman_active": true, "kinetic_energy": "Ba 63%, Zn 19%"}, {"frequency_cm-1": 65, "symmetry": "A2", "relative_intensity": null, "raman_active": true, "kinetic_energy": "Ba 81%"}, {"frequency_cm-1": 76, "symmetry": "A1 (∥ c)", "relative_intensity": 0, "raman_active": true, "kinetic_energy": "Ba 51%, As 24%, Zn 22%"}, {"frequency_cm-1": 77, "symmetry": "B2 (∥ b)", "relative_intensity": 2, "raman_active": true, "kinetic_energy": "Ba 44%, As 31%, Zn 24%"}, {"frequency_cm-1": 80, "symmetry": "B1 (∥ a)", "relative_intensity": 4, "raman_active": true, "kinetic_energy": "Ba 61%"}, {"frequency_cm-1": 97, "symmetry": "B2 (∥ b)", "relative_intensity": 0, "raman_active": true, "kinetic_energy": "Ba 49%, Zn 42%"}, {"frequency_cm-1": 98, "symmetry": "A2", "relative_intensity": null, "raman_active": true, "kinetic_energy": "Zn 47%, As 37%"}, {"frequency_cm-1": 103, "symmetry": "A1 (∥ c)", "relative_intensity": 11, "raman_active": true, "kinetic_energy": "As 40%, Zn 29%, Ca 18%"}, {"frequency_cm-1": 111, "symmetry": "A1 (∥ c)", "relative_intensity": 7, "raman_active": true, "kinetic_energy": "As 43%, Zn 36%, Ca 18%"}, {"frequency_cm-1": 116, "symmetry": "B2 (∥ b)", "relative_intensity": 38, "raman_active": true, "kinetic_energy": "Ba 43%, As 28%, Zn 27%"}, {"frequency_cm-1": 117, "symmetry": "B1 (∥ a)", "relative_intensity": 0, "raman_active": true, "kinetic_energy": "As 67%, Zn 22%"}, {"frequency_cm-1": 128, "symmetry": "A1 (∥ c)", "relative_intensity": 0, "raman_active": true, "kinetic_energy": "As 45%, Ba 28%, Zn 20%"}, {"frequency_cm-1": 130, "symmetry": "B2 (∥ b)", "relative_intensity": 16, "raman_active": true, "kinetic_energy": "As 51%, Ba 22%, Zn 16%"}, {"frequency_cm-1": 144, "symmetry": "A2", "relative_intensity": null, "raman_active": true, "kinetic_energy": "As 92%"}, {"frequency_cm-1": 154, "symmetry": "A1 (∥ c)", "relative_intensity": 43, "raman_active": true, "kinetic_energy": "As 45%, Zn 30%, Ca 22%"}, {"frequency_cm-1": 161, "symmetry": "B2 (∥ b)", "relative_intensity": 0, "raman_active": true, "kinetic_energy": "As 80%"}, {"frequency_cm-1": 163, "symmetry": "A1 (∥ c)", "relative_intensity": 0, "raman_active": true, "kinetic_energy": "As 88%", "motion": "stretches Zn–As"}, {"frequency_cm-1": 168, "symmetry": "B2 (∥ b)", "relative_intensity": 1, "raman_active": true, "kinetic_energy": "As 98%", "motion": "stretches Zn–As"}, {"frequency_cm-1": 172, "symmetry": "A2", "relative_intensity": null, "raman_active": true, "kinetic_energy": "Ca 62%, As 26%"}, {"frequency_cm-1": 172, "symmetry": "B2 (∥ b)", "relative_intensity": 30, "raman_active": true, "kinetic_energy": "Zn 57%, As 41%", "motion": "stretches Zn–As"}, {"frequency_cm-1": 183, "symmetry": "B1 (∥ a)", "relative_intensity": 100, "raman_active": true, "kinetic_energy": "As 53%, Zn 40%", "motion": "stretches Zn–As"}, {"frequency_cm-1": 194, "symmetry": "A2", "relative_intensity": null, "raman_active": true, "kinetic_energy": "Zn 38%, Ca 31%, As 30%", "motion": "stretches Zn–As"}, {"frequency_cm-1": 196, "symmetry": "A1 (∥ c)", "relative_intensity": 49, "raman_active": true, "kinetic_energy": "Ca 70%, As 29%"}, {"frequency_cm-1": 210, "symmetry": "B2 (∥ b)", "relative_intensity": 32, "raman_active": true, "kinetic_energy": "Ca 76%, As 21%"}, {"frequency_cm-1": 214, "symmetry": "B1 (∥ a)", "relative_intensity": 29, "raman_active": true, "kinetic_energy": "Ca 63%, As 27%"}, {"frequency_cm-1": 215, "symmetry": "A1 (∥ c)", "relative_intensity": 2, "raman_active": true, "kinetic_energy": "Ca 46%, As 34%, Zn 19%"}, {"frequency_cm-1": 255, "symmetry": "B2 (∥ b)", "relative_intensity": 0, "raman_active": true, "kinetic_energy": "Ca 93%"}]}, "ground_state": {"method": "r²SCAN+rVV10", "program": "dft", "energy_above_hull_meV_per_atom": 0, "magnetic_order": "none"}, "notes_on_the_results": {"notes": ["The Born charges, as means over directions and each element's atoms, are 2.74 for Ba, 2.01 for Ca, 1.65 for Zn and −3.20 for As. A line's dipole needn't follow from the mean Born charges, since their principal values run from 2.03 to 3.88 for Ba, from 1.43 to 2.32 for Ca and from 1.35 to 1.95 for Zn.", "The remaining notes are on the crystal's structure and ground state.", "At its size, the gap in r²SCAN+rVV10 is typically 20 to 40% too narrow, by our tests, and can be under half the real one."]}, "run_times": {"this_property": ["r²SCAN+rVV10 finite-difference Γ-point phonons with their ground state (10 atoms, 120 k-points): 1.7 min on 16 vCPUs (AMD EPYC).", "r²SCAN DFPT permittivity and Born charges with their ground state (10 atoms, 120 k-points, further k-points of its own for the field's response): 68 s on 16 vCPUs (AMD EPYC).", "Together these used 46 vCPU-minutes."]}}